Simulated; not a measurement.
{"formula": "Ti10AlSb5", "space_group": "I422", "property": "magnetic ground state among collinear orders", "method": {"name": "r²SCAN", "program": "dft", "known_error": "On metals with no moment on V to Ni or in an f shell in our tests, it told rightly whether a magnet has a net moment or is an antiferromagnet in 4 of 7, gave moments to 7 of 18 that have no magnetic order, and made weak magnets' moments several times too large. Its competing phases and elements may have used any of our builds. Put on one zero, their energies agreed within 0.13 meV per atom in nine of ten, but about one magnetic run in fifty ended in another state."}, "notes": ["The moments are spins alone, and a site's is that within a sphere whose radius is about 0.4 of its atom's shortest bond.", "A label such as Ti2 counts that element's sites, in the structure's order.", "The values with spin–orbit coupling rest on a further run, with no atom moved and the spins started along c. All the others leave it out.", "The polarisation is averaged over about 0.1 eV."], "caution": "Some of these results are doubtful; see the notes after them.", "values": {"magnetic_order": "ferromagnetic", "kind_of_order_is_decided_in_this_method": false, "net_moment_μB_per_formula_unit": 0.93, "magnetisation_T": 0.037, "site_moments_μB": {"Ti2": 0.09}, "spin_polarisation_at_fermi_level_percent": 5, "with_spin_orbit": {"net_spin_moment_μB_per_formula_unit": 0.92}, "without_it_on_the_same_k_points": {"net_spin_moment_μB_per_formula_unit": 0.92}, "list_of_orders": [{"order": "parallel spins", "energy_meV_per_magnetic_atom": 0}, {"order": "no moments", "energy_meV_per_magnetic_atom": 0.7}]}, "structure": {"cell": {"a": 10.484, "c": 5.283}, "sites": [["Ti", "4c", 0, 0.5, 0], ["Ti", "16k", 0.0762, 0.2226, 0.2403], ["Al", "2a", 0, 0, 0], ["Sb", "2b", 0, 0, 0.5], ["Sb", "8j", 0.1634, 0.6634, 0.25]], "relaxed_in": "r²SCAN", "starting_structure": "a guess, made by putting other elements into another crystal's structure, and relaxing or resizing it with learned potentials"}, "ground_state": {"method": "r²SCAN", "program": "dft", "energy_above_hull_meV_per_atom": 0}, "notes_on_the_results": {"notes": ["By their coarse meshes of k-points, the list's energies can be several meV off.", "The magnetic order is undecided, since the lowest states are too close to rank with confidence. One of them has no moments, and the values are for another. DFT often gives a metal weak moments that the real one lacks, so this one's may not be real.", "This is the lowest state found from eight collinear starts. The list's distances and energies, per magnetic atom, are from rougher runs with fewer k-points, on the structure relaxed from parallel spins. With the full k-points, and relaxed only where that promised a gain, the best other state lies 0.7 meV per magnetic atom higher. The atoms that count as magnetic here are 4/5 of the Ti."]}}